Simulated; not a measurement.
{"formula": "Cs6ZnF8", "space_group": "R-3", "property": "effective masses", "method": {"name": "r²SCAN without spin–orbit coupling or phonons, as the bare bands' conductivity masses, averaged over each edge's carriers at 300 K", "program": "The DFT code and BoltzTraP2 26.3.1", "known_error": "We have no test on bands as narrow as its holes', whose masses depend strongly on the functional, and whose real carriers often hop as small polarons, while in our tests the electrons' masses of 12 semiconductors were 8% off HSE06's."}, "notes": ["A carrier's mass is the harmonic mean over directions.", "The distance to the next band is the least at one k-point, among the states within 0.1 eV of the edge.", "A density-of-states mass gives the effective density of states at 300 K, and can lie under the conductivity mass where a band isn't parabolic.", "Values are capped at 50 mₑ. A heavier mass is only rough, and the interpolation's noise can make it far too light.", "Coordinates of k are in the reciprocal axes of the conventional cell.", "The remaining notes are on the crystal's structure and ground state.", "The gap of a halide in r²SCAN is typically 25 to 35% too narrow, by our tests."], "caution": "Some of these results are doubtful; see the notes after them.", "values": {"electron_mass_mₑ": 0.51, "electron_masses_by_direction_mₑ": {"in the ab plane": 0.5, "along c": 0.54}, "electron_density_of_states_mass_mₑ": 0.5, "effective_density_of_conduction_states_at_300_K_per_cm3": 8.9e+18, "conduction_bottom_at": "Γ", "distance_to_the_next_conduction_band_eV": 1.08, "hole_mass_mₑ": "over 50", "hole_masses_by_direction_mₑ": {"in the ab plane": "over 50", "along c": "over 50"}, "hole_density_of_states_mass_mₑ": 38, "effective_density_of_valence_states_at_300_K_per_cm3": 6e+21, "valence_top_at": "near k = (0.24, 0.08, 0.6)", "distance_to_the_next_valence_band_eV": 0.0}, "structure": {"cell": {"a": 8.481, "c": 16.947}, "sites": [["Cs", "18f", 0.0258, 0.3992, 0.9131], ["Zn", "3a", 0, 0, 0], ["F", "6c", 0, 0, 0.3463], ["F", "18f", 0.0116, 0.2074, 0.0695]], "relaxed_in": "r²SCAN", "starting_structure": "a guess, made by putting other elements into a known structure and scaling its cell"}, "ground_state": {"method": "r²SCAN", "program": "dft", "energy_above_hull_meV_per_atom": 58, "magnetic_order": "none"}, "notes_on_the_results": {"notes": ["The valence band comes within 0.02 eV of its top at Γ too.", "Holes, whose edge lies at a point near k = (0.24, 0.08, 0.6): 190 mₑ in the ab plane and 150 along c, with a harmonic mean of 170. Their band comes within 0.02 eV of that edge at Γ, where the gap counts as direct. Their density-of-states mass, with all bands and valleys, is 38.3 mₑ. At the edge's own wavevector, the next band lies 0.03 eV lower. Among the states within 0.1 eV of the edge, that vertical distance falls to zero.", "A check of the slopes at some points suggests that the interpolation makes the holes about 11% too heavy."]}, "run_times": {"this_property": ["r²SCAN single point with band energies, 2 runs (15 atoms, 3×3×3 k-mesh): 8 s (bands at 1 k-point) and 18 s (bands at 30 k-points) on 4 vCPUs (Intel Xeon).", "r²SCAN single point with band energies, 4 runs (15 atoms, 3×3×3 k-mesh): from 10 s (bands at 68 k-points) to 43 s (bands at 320 k-points) on 16 vCPUs (Intel Xeon), summing to 87 s.", "BoltzTraP2, band interpolation and Boltzmann transport (15 atoms, 6 bands, 149 irreducible k-points): 6 s on 4 vCPUs (Intel Xeon).", "Together these used 25 vCPU-minutes."]}}